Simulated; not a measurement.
{"formula": "Ca3AtCl5", "space_group": "Cmmm", "property": "orbital make-up of the electronic states", "method": {"name": "r²SCAN+rVV10, with Löwdin's projections of the states", "program": "our DFT code", "known_error": "In our tests on 61 crystals, our DFT code and VASP agreed within 0.05 eV on a centre and 1 point on a share nine times in ten, but another choice of orbitals often changes a share by 10 to 60% of itself, and typically moves a centre by 0.1 eV, or by 0.3 for an early metal's d and 0.7 for a metal's p."}, "notes": ["Our DFT code projects the states on free atoms' orbitals, made orthogonal by Löwdin's method, and our own script averages over energy, so counts and shares are approximate.", "A shell's centre is the mean energy of the middle 80% of its filled states, over all its element's atoms, and its marks are the means around their 10% and 90% points. Its count includes its share of the bonds, so a formally empty shell has one too.", "Energies are from the valence-band top, and states are counted down to −17 eV. A shell may have gaps between its marks, so its centre is a mean and needn't be a level. Weight in a distant band can pull a mark far out, and the centre too.", "The shares of the highest filled and the lowest empty state are means over any states that are degenerate with them. Those within 0.3 eV can differ, since a flatter band nearby can outweigh that state.", "The rest of the states lies in shells that aren't named, such as most elements' outer s, or in no orbital, as between the atoms. Most metals' empty p shells aren't projected on, so their neighbours' counts and shares take in part of that weight.", "The empty d shell of Ca is projected on for the shares, and not for the counts.", "The d shell of Ca is wide enough to take in part of the neighbours' states, so its weight in the filled states can be too high.", "These states are calculated without spin–orbit coupling, which would split At 6p.", "The remaining notes are on the crystal's structure and ground state.", "Nearly all the compounds of At from which the hull is built are copies of like elements' compounds, so a missing competing phase is likelier than usual.", "Spin–orbit coupling, left out unless a result names it, is strong in At. In our r²SCAN tests it raised four astatides' formation energies by 0.2 eV per At atom, lowered KAtF₄'s by as much, and narrowed the astatides' gaps by up to 0.9 eV.", "The gap of a halide in r²SCAN+rVV10 is typically 25 to 35% too narrow, by our tests.", "With spin–orbit coupling a gap in r²SCAN+rVV10 is usually too narrow, so it needn't be nearer the real one than the gap without."], "values": {"filled_shells": {"At 6p": {"electrons_per_atom": 5.7, "centre_eV": -0.98, "lower_mark_eV": -2.4, "upper_mark_eV": -0.3}, "Cl 3p": {"electrons_per_atom": 5.8, "centre_eV": -2.96, "lower_mark_eV": -3.8, "upper_mark_eV": -2.2}}, "shares_within_0.3_eV_of_the_valence_band_top_percent": {"At 6p": 89, "Ca 3d": 7, "Cl 3p": 3, "the rest": 1}, "shares_within_0.3_eV_of_the_conduction_band_bottom_percent": {"Ca 3d": 74, "Cl 3p": 2, "the rest": 23}, "shares_of_the_highest_filled_state_percent": {"At 6p": 91, "Ca 3d": 6, "Cl 3p": 3, "the rest": 1}, "shares_of_the_lowest_empty_state_percent": {"Ca 3d": 63, "Cl 3p": 1, "the rest": 36}}, "structure": {"cell": {"a": 8.872, "b": 28.938, "c": 4.259}, "sites": [["Ca", "2a", 0, 0, 0], ["Ca", "2c", 0.5, 0, 0.5], ["Ca", "4i", 0, 0.3398, 0], ["Ca", "4j", 0, 0.1865, 0.5], ["At", "4i", 0, 0.1064, 0], ["Cl", "4h", 0.1965, 0, 0.5], ["Cl", "4i", 0, 0.2434, 0], ["Cl", "4i", 0, 0.4365, 0], ["Cl", "8q", 0.1934, 0.3281, 0.5]], "relaxed_in": "r²SCAN+rVV10", "starting_structure": "a guess, made by putting other elements into another crystal's structure, with its cell estimated from like compounds, by learned potentials and a fit to DFT's volumes"}, "ground_state": {"method": "r²SCAN+rVV10", "program": "our DFT code", "energy_above_hull_meV_per_atom": 50, "magnetic_order": "none"}, "run_times": {"this_property": ["Our DFT code, r²SCAN+rVV10 single point with density of states, 2 runs (18 atoms, 54 k-points, 637-point k-mesh for the density of states): 60 to 67 s each on 16 vCPUs (Intel Xeon).", "Of these, the runs added for the analysis of the shells (methods run: r²SCAN+rVV10) used 18 vCPU-minutes.", "Of these, the runs added for the analysis of the band edges (methods run: r²SCAN+rVV10) used 16 vCPU-minutes.", "A calculation may also rest on runs that weren't added for it."]}}